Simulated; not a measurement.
{"series": "Paramagnetic Rh on a cation's site, where that cation's formal charge and the defect's charge add to +2, with S = 1/2", "what_changes": "the host or the site, and with them perhaps the atom that holds the spin", "about": "These values are gathered from the members' own records, and the series may have further members that aren't given here. A pair of members is compared in the methods that have both. The methods disagree on it if two put it in opposite orders, each by more than any stated margin, and it's otherwise too close to tell if one is within that margin. Signs are counted likewise. A percentage is null where the mean size is within the margin. Agreement between methods doesn't show that they're right.", "quantities": [{"quantity": "the isotropic hyperfine coupling of ¹⁰³Rh, in MHz", "methods_and_checks": ["These are calculated by DFT in VASP, in HSE06, a dielectric-dependent PBE0, r²SCAN and PBEsol, all at HSE06's static structure, with no spin–orbit coupling. Even in the hybrids, a small isotropic part can be off by tens of per cent or more for that reason, as each record's tests on radicals show. Each cell has one k-point. For the same spin density a coupling goes as 1/S. Against measured couplings, HSE06's median error in size was 7% for nuclei other than transition-metal guests' own, which passed our check, and 39% for those, which missed it: d³ and d⁵ ions were too small, and the d⁷ and d⁸ ions of Co, Ni and Cu too large."], "members": [{"member": "Rh_Al(-1) in α-Al₂O₃", "HSE06": 50.9, "DD-PBE0": 57.9, "r²SCAN": 65.1, "PBEsol": 28.0}, {"member": "Rh_Ga(-1) in crystalline InGaZnO₄, with Ga and Zn ordered in rows", "note": "In PBEsol this coupling differs between the one k-point and a mesh by 14% of the larger.", "HSE06": 6.95, "DD-PBE0": 8.85, "PBEsol": -15.6}, {"member": "Rh_Hf(-2) in Hf₀.₅Zr₀.₅O₂ in hafnia's polar orthorhombic form, with Hf and Zr in alternate (001) planes", "note": "a small coupling of Zr is rough", "HSE06": 6.02, "DD-PBE0": 4.45, "PBEsol": -17.2}, {"member": "Rh_Hf(-2) in monoclinic HfO₂", "HSE06": 40.3, "DD-PBE0": 39.9, "r²SCAN": 55.9, "PBEsol": 17.2}, {"member": "Rh_Mg(0) in rock-salt MgO", "HSE06": 48.1, "DD-PBE0": 56.1, "r²SCAN": 61.9, "PBEsol": 24.7}, {"member": "Rh_Zr(-2) in monoclinic ZrO₂", "note": "a small coupling of Zr is rough; never the lowest charge", "HSE06": 44.8, "DD-PBE0": 43.3, "r²SCAN": 61.3, "PBEsol": 21.2}]}, {"quantity": "the net spin in the space that is nearer to the guest than to any other atom, in electrons", "methods_and_checks": ["These are calculated by DFT in VASP, in HSE06, a dielectric-dependent PBE0, r²SCAN and PBEsol, all at HSE06's static structure, with no spin–orbit coupling. Even in the hybrids, a small isotropic part can be off by tens of per cent or more for that reason, as each record's tests on radicals show. Each cell has one k-point. For the same spin density a coupling goes as 1/S. Against measured couplings, HSE06's median error in size was 7% for nuclei other than transition-metal guests' own, which passed our check, and 39% for those, which missed it: d³ and d⁵ ions were too small, and the d⁷ and d⁸ ions of Co, Ni and Cu too large."], "members": [{"member": "Rh_Al(-1) in α-Al₂O₃", "HSE06": 0.771, "DD-PBE0": 0.782, "r²SCAN": 0.767, "PBEsol": 0.717}, {"member": "Rh_Ga(-1) in crystalline InGaZnO₄, with Ga and Zn ordered in rows", "HSE06": 0.811, "DD-PBE0": 0.811, "r²SCAN": 0.79, "PBEsol": 0.74}, {"member": "Rh_Hf(-2) in Hf₀.₅Zr₀.₅O₂ in hafnia's polar orthorhombic form, with Hf and Zr in alternate (001) planes", "note": "a small coupling of Zr is rough", "HSE06": 0.834, "DD-PBE0": 0.826, "r²SCAN": 0.825, "PBEsol": 0.763}, {"member": "Rh_Hf(-2) in monoclinic HfO₂", "HSE06": 0.817, "DD-PBE0": 0.812, "r²SCAN": 0.81, "PBEsol": 0.749}, {"member": "Rh_Mg(0) in rock-salt MgO", "HSE06": 0.78, "DD-PBE0": 0.794, "r²SCAN": 0.778, "PBEsol": 0.721}, {"member": "Rh_Zr(-2) in monoclinic ZrO₂", "note": "a small coupling of Zr is rough; never the lowest charge", "HSE06": 0.818, "DD-PBE0": 0.81, "r²SCAN": 0.809, "PBEsol": 0.743}], "agreement": {"margin": 0.02, "all methods": {"on_each_member's_sign": {"agree": 6, "disagree": 0}, "on_each_pair's_order": {"agree": 5, "disagree": 0, "too_close_to_tell": 10}}, "DD-PBE0 against HSE06": {"on_each_member's_sign": {"agree": 6, "disagree": 0}, "on_each_pair's_order": {"agree": 5, "disagree": 0, "too_close_to_tell": 10}, "mean_difference": 0.000667, "mean_absolute_difference_as_percent_of_the_mean_size": 1.0, "mean_absolute_difference_in_changes_between_members_as_percent_of_their_mean_size": 39.5}, "r²SCAN against HSE06": {"on_each_member's_sign": {"agree": 6, "disagree": 0}, "on_each_pair's_order": {"agree": 8, "disagree": 0, "too_close_to_tell": 7}, "mean_difference": -0.00867, "mean_absolute_difference_as_percent_of_the_mean_size": 1.1, "mean_absolute_difference_in_changes_between_members_as_percent_of_their_mean_size": 25.7}, "PBEsol against HSE06": {"on_each_member's_sign": {"agree": 6, "disagree": 0}, "on_each_pair's_order": {"agree": 8, "disagree": 0, "too_close_to_tell": 7}, "mean_difference": -0.0663, "mean_absolute_difference_as_percent_of_the_mean_size": 8.2, "mean_absolute_difference_in_changes_between_members_as_percent_of_their_mean_size": 33.1}}}]}